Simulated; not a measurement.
{"formula": "La2GaGe6", "space_group": "C2/m", "property": "orbital make-up of the electronic states", "method": {"name": "r²SCAN, with Löwdin's projections of the states", "program": "our DFT code", "known_error": "In our tests on 61 crystals, our DFT code and VASP agreed within 0.05 eV on a centre and 1 point on a share nine times in ten, but another choice of orbitals often changes a share by 10 to 60% of itself, and typically moves a centre by 0.1 eV, or by 0.3 for an early metal's d and 0.7 for a metal's p."}, "notes": ["Our DFT code projects the states on free atoms' orbitals, made orthogonal by Löwdin's method, and our own script averages over energy, so counts and shares are approximate.", "A shell's centre is the mean energy of the middle 80% of its filled states, over all its element's atoms, and its marks are the means around their 10% and 90% points. Its count includes its share of the bonds, so a formally empty shell has one too.", "Energies are from the Fermi level, and states are counted down to −12 eV, or −17 for La 5d, Ga 4s, Ga 4p, Ge 4s and Ge 4p. A shell may have gaps between its marks, so its centre is a mean and needn't be a level. Weight in a distant band can pull a mark far out, and the centre too.", "Densities of states are of both spins, and are converged to about 5%, except beside narrow peaks and in dips. Those at the Fermi level are averaged over about 0.1 eV, so beside a steep edge they take in its tail.", "The rest of the states lies in shells that aren't named, such as most elements' outer s, or in no orbital, as between the atoms. Most metals' empty p shells aren't projected on, so their neighbours' counts and shares take in part of that weight.", "The d shell of La is wide enough to take in part of the neighbours' states, so its weight in the filled states and at the Fermi level can be too high.", "The f shell of La is empty in the free atom, so its count is mixed in from other states, and its weight in the filled states and at the Fermi level depends much on the projection."], "structure": {"cell": {"a": 8.33, "b": 8.987, "c": 10.87, "beta": 101.28}, "sites": [["La", "8j", 0.0851, 0.2481, 0.3346], ["Ga", "4i", 0.1996, 0, 0.8032], ["Ge", "4i", 0.0697, 0, 0.1114], ["Ge", "4i", 0.1467, 0, 0.5625], ["Ge", "4i", 0.3618, 0, 0.4207], ["Ge", "4i", 0.4878, 0, 0.1118], ["Ge", "8j", 0.221, 0.2882, 0.888]], "relaxed_in": "r²SCAN", "starting_structure": "a guess, made by putting other elements into a known structure and scaling its cell"}, "values": {"filled_shells": {"La 5d": {"electrons_per_atom": 2.2, "centre_eV": -2.82, "lower_mark_eV": -8.5, "upper_mark_eV": -0.6}, "La 4f": {"electrons_per_atom": 0.2, "centre_eV": -1.74, "lower_mark_eV": -5.6, "upper_mark_eV": -0.2}, "Ga 4s": {"electrons_per_atom": 1.1, "centre_eV": -7.18, "lower_mark_eV": -10.6, "upper_mark_eV": -2.7}, "Ga 4p": {"electrons_per_atom": 1.9, "centre_eV": -4.59, "lower_mark_eV": -10.2, "upper_mark_eV": -1.6}, "Ge 4s": {"electrons_per_atom": 1.4, "centre_eV": -8.7, "lower_mark_eV": -11.5, "upper_mark_eV": -4.1}, "Ge 4p": {"electrons_per_atom": 2.6, "centre_eV": -3.31, "lower_mark_eV": -8.3, "upper_mark_eV": -1.2}}, "states_at_the_fermi_level_per_eV_per_atom": 0.27, "mean_states_per_eV_per_atom_in_ranges_from_the_fermi_level": {"−1.5 to 0 eV": 0.31, "−0.3 to 0 eV": 0.33, "0 to 0.3 eV": 0.28, "0 to 1.5 eV": 0.52}, "shares_at_the_fermi_level_percent": {"Ge 4p": 39, "La 5d": 31, "Ge 4s": 12, "La 4f": 7, "Ga 4p": 4, "Ga 4s": 3, "the rest": 4}, "states_at_the_fermi_level_per_eV_per_atom_of_its_element": {"La 5d": 0.38, "La 4f": 0.084, "Ga 4s": 0.083, "Ga 4p": 0.09, "Ge 4s": 0.05, "Ge 4p": 0.16}}, "ground_state": {"method": "r²SCAN", "program": "our DFT code", "energy_above_hull_meV_per_atom": 32, "magnetic_order": "none"}, "notes_on_the_results": {"notes": ["Within 1.5 eV of the Fermi level the density of states, per eV and atom and averaged over about 0.1 eV, is highest (0.81) at the upper end of that range. Within 1.5 eV of the Fermi level it is lowest (0.19) at −0.70 eV."]}, "run_times": {"this_property": ["Our DFT code, r²SCAN single point with density of states (18 atoms, 144 k-points, 847-point k-mesh for the density of states): 3.1 min on 16 vCPUs (Intel Xeon)."]}}